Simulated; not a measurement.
{"film": "amorphous Ga–Zn oxide (Ga:Zn = 1:1)", "defect": "an oxygen vacancy", "series": "Oxygen vacancies in amorphous Ga–Zn oxide (Ga:Zn = 1:1), from site to site", "method": "Plane-wave PAW DFT in our DFT code, at the one k-point (¼, ¼, ¼) and at the film's own fixed lattice. r²SCAN found the structures, with the middle of a smooth cutoff at 330 eV in the searches and then at 540 eV. HSE06, DD-PBE0 and HISS are single points at those structures, at 510 eV. DD-PBE0 has 1/ε∞ = 0.306 of exact exchange, by the film's calculated ε∞, and HISS is a double range-separated hybrid. An even number of electrons was relaxed without spin, and then tested for a lower magnetic state in r²SCAN, but in the hybrids only at saddles with a narrow gap. \"HSE06, relaxed\" is no single point, but has each structure converged again in HSE06. At each charge DFT relaxed starting structures about the site, and for a full shell that stayed there a learned potential proposed more. The lowest form at the site was taken, which needn't be the lowest in the cell. Where hops were searched, it then settled, step by step, into any lower minimum that it reaches with its electrons kept, either over less than 0.2 eV or, if that minimum is no hop away, by a way no higher than its lowest hop. Values are for the settled form unless they say otherwise. A vacancy lies at that O site of the perfect film which is left over when all O are matched to those by the least movement, so it can move while trapped electrons stay on some of the same metals. An ionised one often settles at another site, and its main level then includes that move. Annealing, which wasn't done, would let an ionised one find lower sites and the glass close up further about it, and so raise its levels. A hop moves an O or H by over 1.5 Å to another site, or changes what an H is bonded to. It keeps any trapped electrons at every minimum and saddle on its way, and in r²SCAN has a barrier back of at least 0.15 eV. Its barrier is r²SCAN's highest saddle over the start, with no zero-point energy or correction for images. Where it has several, those within 0.1 eV of that one were tested too, and some lower ones, as where its prefactor is large. Its rate adds the waiting time over any of them that lengthens the wait by a quarter or more in some method. An untested one may still be the slowest. A rate is along that one way, and counts no time in any minimum but the start. A hop's end may fall further. A single hop may be undone, so these aren't the activation energies of diffusion. Climbing-image nudged elastic bands (NEBs) ran towards the likeliest neighbouring minima. A saddle was sought at each hump, and any that converged was relaxed down both sides, until saddles, or NEBs with no hump, joined the two ends, or a few rounds had run. The lowest hops found are given, with each sort of end in turn. Rates are from harmonic transition-state theory with quantum modes and no thermal expansion, times Skodje and Truhlar's tunnelling factor for a parabolic barrier. A prefactor is one saddle's rate divided by exp(−barrier/kT), so it includes the zero-point energy, which the barrier leaves out. Every method's rate has r²SCAN's prefactor, in which any other mode within 15 cm⁻¹ of zero counts as 15. The modes are the whole cell's, at the lower cutoff. Structures and charges are r²SCAN's. In, Ga and Zn count as bonded to O within 2.65, 2.35 and 2.5 Å, and to H within 2.45, 2.2 and 2.25. A bond to O is broken or made if it passes that by 0.15 Å on both sides. Coordinates are in Å from the O, the vacant site, the H or the middle of two H.", "film's_making": "The film is modelled by 8 cubic, periodic and stoichiometric cells of 162 atoms, with no surface and no hydrogen of their own. A learned potential cooled each from a melt, at 10 K/ps from 1,900 to 700 K, at no pressure. r²SCAN relaxed the cells to zero pressure, though a cube keeps a shear stress of about 1 GPa, and aged them: it put a vacancy (neutral, and +2) or a proton at each O, or a hydride beside each metal atom, relaxed, undid that and relaxed again, and kept any form that was over 0.04 eV lower with no O–O or metal–metal bond. A wider search can still find lower ones. A sputtered or ALD film isn't made so, and its structure may differ.", "known_errors": "At 34 sites r²SCAN's search was repeated with twice the effort and another seed. Of their 50 lowest barriers, 37 stayed within 0.05 eV. The rest moved by a median of 24%, and three several-fold, mostly as the defect began in another form. At the full cutoff and with opposite finite differences, 12 hops' r²SCAN prefactors moved by 0.08 of a decade (root mean square; 20%), but the harmonic approximation itself wasn't tested. Converged again in cells eight times as large, in r²SCAN at the lower cutoff, 61 barriers moved by 0.10 eV (root mean square; 12% of their mean), and most where the defect rearranges the film widely. Nine more had saddles whose filled level lay over r²SCAN's conduction edge or within 0.3 eV of it, and at least four of those ionised. Even with their electrons kept at the defect, the nine fell by 25% on average (17% in HSE06 at those structures), and two by over 75%. At the same structures, 31 r²SCAN barriers differed in VASP by 0.05 eV (root mean square; 6%). Against the RPA at the same structures, 36 barriers of defects with H were on average 12% lower in r²SCAN, and 7 to 8% in HSE06 and DD-PBE0, while HISS's scattered by 12%. For 24 of bare vacancies, the root mean square difference was 5% in HSE06 and DD-PBE0, 10% in r²SCAN and 14% in HISS. ", "lab_check": "We found no measured barrier or rate that is known to be this defect's, so these values are unchecked. Models of films' anneals and transistors' drift that were built on like calculations have missed their tests against measurements.", "cell": {"atoms": "Ga36 Zn36 O90", "side_Å": 12.53, "film's_density_g/cm³": 5.17}, "site": "cell 2, site 115 (Ga2Zn), an O that was chosen at random, apart from its cell's others", "charges": [{"charge": "+2", "start": {"vacant_O_site_in_the_perfect_film,_which_isn't_the_chosen_one": {"its_metals_(and_how_many_O_each_has)": "Ga at 1.82 Å (4 O), Ga at 1.88 Å (5 O), Zn at 2.00 Å (5 O)", "Bader_charge_e": -1.3, "electron's_potential_energy_over_the_mean_at_O_eV": 0.69}}, "search": "20 relaxations at neighbouring places, 49 NEBs and 50 saddles", "hops": [{"hop": "the vacancy moves", "saddles_on_the_way": 1, "film's_change": {"furthest_move": "O by 1.55 Å", "move_over_0.5_Å": "4 O and 1 Zn", "bonds_broken": "1 Ga–O and 2 Zn–O", "bonds_made": "1 Ga–O and 1 Zn–O"}, "saddle": {"its_unstable_mode_moves_most": "O", "moving_O's_metals": "Ga at 1.75 Å (4 O), Ga at 1.80 Å (4 O), Zn at 2.49 Å (4 O)", "atoms_within_3.5_Å_of_the_moving_O_xyz": "O 0.00 0.00 0.00; Ga 1.03 0.20 1.40; Ga -0.57 -0.41 -1.66; Zn 1.27 1.78 -1.18; O -0.17 1.18 -2.42; O 0.50 -1.80 -2.19; O 0.16 1.45 2.49; O 1.46 -1.37 2.30; O 2.42 1.47 1.17; O -2.25 -0.90 -2.06; Ga 1.80 -2.65 -1.25; Zn -2.29 -2.02 1.61", "imaginary_wavenumber_cm⁻¹": 144}, "end": {"metals_about_the_emptied_site": "Ga2Zn"}, "end_over_the_start_eV": {"r²SCAN": 0.96, "HSE06": 0.91, "DD-PBE0": 0.84, "HISS": 0.76, "HSE06, relaxed": 0.91}, "barrier_eV": {"r²SCAN": 1.13, "HSE06": 1.1, "DD-PBE0": 1.06, "HISS": 1.04, "HSE06, relaxed": 1.1}, "barrier's_range_across_methods": {"eV": 0.09, "percent_of_their_mean": 8}, "zero-point_change_eV": 0.03, "rates": {"100 °C": {"prefactor_THz": 1.9, "log10_of_the_rate_per_second": {"r²SCAN": -3.0, "HSE06": -2.5, "DD-PBE0": -2.0, "HISS": -1.7, "HSE06, relaxed": -2.6}, "range_in_decades": 1.2}, "250 °C": {"prefactor_THz": 2.5, "log10_of_the_rate_per_second": {"r²SCAN": 1.5, "HSE06": 1.8, "DD-PBE0": 2.2, "HISS": 2.4, "HSE06, relaxed": 1.8}, "range_in_decades": 0.9}, "400 °C": {"prefactor_THz": 2.9, "log10_of_the_rate_per_second": {"r²SCAN": 4.0, "HSE06": 4.2, "DD-PBE0": 4.5, "HISS": 4.7, "HSE06, relaxed": 4.2}, "range_in_decades": 0.7}}}, {"hop": "the vacancy moves", "saddles_on_the_way": 1, "film's_change": {"furthest_move": "O by 2.13 Å", "move_over_0.5_Å": "1 O and 2 Zn", "bonds_broken": "2 Zn–O", "bonds_made": "1 Ga–O and 1 Zn–O"}, "saddle": {"its_unstable_mode_moves_most": "O", "moving_O's_metals": "Ga at 1.74 Å (4 O), Zn at 1.83 Å (4 O)", "atoms_within_3.5_Å_of_the_moving_O_xyz": "O 0.00 0.00 0.00; Ga -1.00 -1.03 0.99; Zn -0.19 1.09 -1.46; Ga 1.30 -2.26 -0.71; O 0.29 -2.46 1.20; O -0.73 -0.46 2.73; O 2.68 -1.03 -0.20; O 1.56 0.91 -2.30; O -0.44 -2.48 -1.61; O 1.94 1.54 1.71; O -1.84 0.20 -2.46; O -2.60 -1.72 0.18; Ga 2.87 0.08 1.24; Zn 0.42 1.32 2.85; O -0.24 3.05 -1.27", "imaginary_wavenumber_cm⁻¹": 125}, "end": {"metals_about_the_emptied_site": "GaZn3"}, "end_over_the_start_eV": {"r²SCAN": 1.03, "HSE06": 1.05, "DD-PBE0": 1.03, "HISS": 1.01, "HSE06, relaxed": 1.05}, "barrier_eV": {"r²SCAN": 1.22, "HSE06": 1.24, "DD-PBE0": 1.22, "HISS": 1.18, "HSE06, relaxed": 1.25}, "barrier's_range_across_methods": {"eV": 0.07, "percent_of_their_mean": 6}, "zero-point_change_eV": 0.03, "rates": {"100 °C": {"prefactor_THz": 4.5, "log10_of_the_rate_per_second": {"r²SCAN": -3.9, "HSE06": -4.1, "DD-PBE0": -3.8, "HISS": -3.3, "HSE06, relaxed": -4.2}, "range_in_decades": 0.9}, "250 °C": {"prefactor_THz": 5.7, "log10_of_the_rate_per_second": {"r²SCAN": 1.0, "HSE06": 0.8, "DD-PBE0": 1.0, "HISS": 1.4, "HSE06, relaxed": 0.7}, "range_in_decades": 0.6}, "400 °C": {"prefactor_THz": 6.4, "log10_of_the_rate_per_second": {"r²SCAN": 3.7, "HSE06": 3.5, "DD-PBE0": 3.7, "HISS": 4.0, "HSE06, relaxed": 3.5}, "range_in_decades": 0.5}}}, {"hop": "the vacancy moves", "saddles_on_the_way": 1, "film's_change": {"furthest_move": "O by 1.95 Å", "move_over_0.5_Å": "2 O, 3 Zn and 1 Ga", "bonds_broken": "1 Ga–O and 2 Zn–O", "bonds_made": "1 Ga–O and 5 Zn–O"}, "saddle": {"its_unstable_mode_moves_most": "O", "moving_O's_metals": "Ga at 1.79 Å (4 O), Ga at 1.82 Å (5 O)", "atoms_within_3.5_Å_of_the_moving_O_xyz": "O 0.00 0.00 0.00; Ga -1.66 0.35 0.58; Ga 0.81 -1.15 -1.15; O 2.49 -0.10 -0.66; Ga 2.41 1.01 0.80; Zn -0.71 2.08 -1.63; O -1.26 0.65 2.35; O -0.97 -1.54 -2.10; O -2.20 1.98 -0.20; O 1.41 2.49 1.13; O -2.97 -0.87 -0.06; O 0.95 -2.97 -0.36; Zn 0.28 -0.10 3.16; O 1.03 1.84 -2.48; O 2.15 0.16 2.52; Ga -2.35 -2.25 -1.18", "imaginary_wavenumber_cm⁻¹": 100}, "end": {"metals_about_the_emptied_site": "Ga2Zn"}, "end_over_the_start_eV": {"r²SCAN": 1.28, "HSE06": 1.35, "DD-PBE0": 1.37, "HISS": 1.44, "HSE06, relaxed": 1.35}, "barrier_eV": {"r²SCAN": 1.43, "HSE06": 1.51, "DD-PBE0": 1.54, "HISS": 1.63, "HSE06, relaxed": 1.51}, "barrier's_range_across_methods": {"eV": 0.2, "percent_of_their_mean": 13}, "zero-point_change_eV": -0.01, "rates": {"100 °C": {"prefactor_THz": 10.0, "log10_of_the_rate_per_second": {"r²SCAN": -6.3, "HSE06": -7.3, "DD-PBE0": -7.8, "HISS": -9.0, "HSE06, relaxed": -7.4}, "range_in_decades": 2.7}, "250 °C": {"prefactor_THz": 10.0, "log10_of_the_rate_per_second": {"r²SCAN": -0.8, "HSE06": -1.5, "DD-PBE0": -1.8, "HISS": -2.7, "HSE06, relaxed": -1.5}, "range_in_decades": 1.9}, "400 °C": {"prefactor_THz": 10.0, "log10_of_the_rate_per_second": {"r²SCAN": 2.3, "HSE06": 1.7, "DD-PBE0": 1.5, "HISS": 0.8, "HSE06, relaxed": 1.7}, "range_in_decades": 1.5}}}]}, {"charge": "0", "start": {"vacant_O_site_in_the_perfect_film": {"its_metals_(and_how_many_O_each_has)": "Ga at 1.86 Å (4 O), Ga at 1.87 Å (4 O), Zn at 1.93 Å (4 O)", "Bader_charge_e": -1.33, "electron's_potential_energy_over_the_mean_at_O_eV": -0.34}, "trapped_electrons": {"of_the_highest_filled_level": "Zn with 3 O has 21% (and gains 0.45 e), Ga with 3 O has 21% (and gains 0.72 e)", "closest_of_those_metals": "Zn–Ga at 2.43 Å, against 3.29 in the perfect film"}}, "search": "11 relaxations at neighbouring places, 22 NEBs and 18 saddles", "ionising": "It can give electrons to the conduction band. In r²SCAN the lowest such way found has its top 1.25 eV over the start. That is only an upper bound, and has no rate, since the band lies well over its true edge at this k-point.", "hops": [{"hop": "the vacancy moves", "saddles_on_the_way": 2, "film's_change": {"furthest_move": "O by 2.70 Å", "move_over_0.5_Å": "3 O and 1 Ga", "bonds_broken": "1 Ga–O and 3 Zn–O", "bonds_made": "1 Ga–O and 2 Zn–O"}, "saddle": {"its_unstable_mode_moves_most": "O", "moving_O's_metals": "Ga at 1.82 Å (3 O), Zn at 1.95 Å (4 O)", "atoms_within_3.5_Å_of_the_moving_O_xyz": "O 0.00 0.00 0.00; Ga -1.31 -1.00 0.77; Zn -0.26 0.64 -1.82; Ga 0.32 1.40 2.03; Ga 2.59 0.07 0.76; O 1.76 1.78 1.01; O -0.68 2.54 -1.24; O 1.41 -0.28 2.53; O -0.36 -2.58 1.43; O -2.37 -1.87 -0.53; Zn 1.01 3.12 -0.21; Zn -2.09 2.56 0.15; O 3.13 -0.23 -1.05; O -0.80 2.83 1.57; O 1.01 0.21 -3.27"}, "end": {"trapped_electrons": {"of_the_highest_filled_level": "Zn with 2 O has 18% (and gains 0.55 e), Ga with 3 O has 15% (and gains 0.65 e)", "closest_of_those_metals": "Zn–Ga at 2.47 Å, against 3.13 in the perfect film"}, "metals_about_the_emptied_site": "Ga2Zn"}, "end_over_the_start_eV": {"r²SCAN": 0.99, "HSE06": 1.07, "DD-PBE0": 1.12, "HISS": 1.18, "HSE06, relaxed": 1.07}, "barrier_eV": {"r²SCAN": 1.21, "HSE06": 1.3, "DD-PBE0": 1.35, "HISS": 1.42, "HSE06, relaxed": 1.29}, "barrier's_range_across_methods": {"eV": 0.21, "percent_of_their_mean": 16}, "notes": ["It has no rates, as the start or the saddle has another imaginary mode, or the saddle none."]}]}], "note_on_the_runs": "A run of rough relaxations has up to four, with the time of all and the steps of the longest.", "run_times": ["rough r²SCAN relaxations of a search, in our DFT code, 9 runs (161 atoms): 331 to 1,613 s each on 4 vCPUs (AMD EPYC, Intel Xeon).", "rough r²SCAN bands, with their saddles and descents, in our DFT code, 71 runs (161 atoms): 151 to 5,162 s each on 4 vCPUs (AMD EPYC, Intel Xeon).", "r²SCAN saddle search and single point, in our DFT code, 4 runs (161 atoms): 421 to 1,014 s each on 8 vCPUs (Intel Xeon).", "single points in HSE06, DD-PBE0, HISS, with the search for lower states, in our DFT code, 8 runs (161 atoms): 38 to 57 s each on one H100.", "HSE06 saddle search and single point, in our DFT code, 4 runs (161 atoms): 25 to 39 s each on one H100.", "r²SCAN relaxation and single point, in our DFT code, 5 runs (161 atoms): 225 to 650 s each on 8 vCPUs (Intel Xeon).", "HSE06 relaxation and single point, in our DFT code, 4 runs (161 atoms): 20 to 29 s each on one H100.", "the whole cell's rough r²SCAN force constants, by finite differences, in our DFT code, 6 runs (161 atoms): 156 to 189 s each on one H100."]}